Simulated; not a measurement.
{"series": "Paramagnetic Ru as an interstitial, at the charge +3, with S = 1/2", "what_changes": "the host or the site, and with them perhaps the atom that holds the spin", "about": "These values are gathered from the members' own records, and the series may have further members that aren't given here. A pair of members is compared in the methods that have both. The methods disagree on it if two put it in opposite orders, each by more than any stated margin, and it's otherwise too close to tell if one is within that margin. Signs are counted likewise. A percentage is null where the mean size is within the margin. Agreement between methods doesn't show that they're right.", "quantities": [{"quantity": "the isotropic hyperfine coupling of ¹⁰¹Ru, in MHz", "methods_and_checks": ["These are calculated by DFT in VASP, in HSE06, a dielectric-dependent PBE0, r²SCAN and PBEsol, all at HSE06's static structure, with no spin–orbit coupling. Even in the hybrids, a small isotropic part can be off by tens of per cent or more for that reason, as each record's tests on radicals show. Each cell has one k-point. For the same spin density a coupling goes as 1/S. Against measured couplings, HSE06's median error in size was 7% for nuclei other than transition-metal guests' own, which passed our check, and 39% for those, which missed it: d³ and d⁵ ions were too small, and the d⁷ and d⁸ ions of Co, Ni and Cu too large."], "members": [{"member": "Ru_i(+3) in monoclinic HfO₂", "HSE06": 83.0, "DD-PBE0": 83.3, "r²SCAN": 88.0, "PBEsol": 53.2}, {"member": "Ru_i(+3) in α-Al₂O₃", "note": "its own record has a further note", "HSE06": 78.6, "DD-PBE0": 88.0, "r²SCAN": 89.5, "PBEsol": 51.4}], "agreement": {"margin": 1.0, "all methods": {"on_each_member's_sign": {"agree": 2, "disagree": 0}, "on_each_pair's_order": {"agree": 0, "disagree": 1}}, "DD-PBE0 against HSE06": {"on_each_member's_sign": {"agree": 2, "disagree": 0}, "on_each_pair's_order": {"agree": 0, "disagree": 1}, "mean_difference": 4.85, "mean_absolute_difference_as_percent_of_the_mean_size": 6.0, "mean_absolute_difference_in_changes_between_members_as_percent_of_their_mean_size": 206.8}, "r²SCAN against HSE06": {"on_each_member's_sign": {"agree": 2, "disagree": 0}, "on_each_pair's_order": {"agree": 0, "disagree": 1}, "mean_difference": 7.95, "mean_absolute_difference_as_percent_of_the_mean_size": 9.8, "mean_absolute_difference_in_changes_between_members_as_percent_of_their_mean_size": 134.1}, "PBEsol against HSE06": {"on_each_member's_sign": {"agree": 2, "disagree": 0}, "on_each_pair's_order": {"agree": 1, "disagree": 0}, "mean_difference": -28.5, "mean_absolute_difference_as_percent_of_the_mean_size": 35.3, "mean_absolute_difference_in_changes_between_members_as_percent_of_their_mean_size": 59.1}}}, {"quantity": "the net spin in the space that is nearer to the guest than to any other atom, in electrons", "methods_and_checks": ["These are calculated by DFT in VASP, in HSE06, a dielectric-dependent PBE0, r²SCAN and PBEsol, all at HSE06's static structure, with no spin–orbit coupling. Even in the hybrids, a small isotropic part can be off by tens of per cent or more for that reason, as each record's tests on radicals show. Each cell has one k-point. For the same spin density a coupling goes as 1/S. Against measured couplings, HSE06's median error in size was 7% for nuclei other than transition-metal guests' own, which passed our check, and 39% for those, which missed it: d³ and d⁵ ions were too small, and the d⁷ and d⁸ ions of Co, Ni and Cu too large."], "members": [{"member": "Ru_i(+3) in monoclinic HfO₂", "HSE06": 0.797, "DD-PBE0": 0.789, "r²SCAN": 0.759, "PBEsol": 0.701}, {"member": "Ru_i(+3) in α-Al₂O₃", "note": "its own record has a further note", "HSE06": 0.809, "DD-PBE0": 0.824, "r²SCAN": 0.781, "PBEsol": 0.732}], "agreement": {"margin": 0.02, "all methods": {"on_each_member's_sign": {"agree": 2, "disagree": 0}, "on_each_pair's_order": {"agree": 0, "disagree": 0, "too_close_to_tell": 1}}, "DD-PBE0 against HSE06": {"on_each_member's_sign": {"agree": 2, "disagree": 0}, "on_each_pair's_order": {"agree": 0, "disagree": 0, "too_close_to_tell": 1}, "mean_difference": 0.0035, "mean_absolute_difference_as_percent_of_the_mean_size": 1.4, "mean_absolute_difference_in_changes_between_members_as_percent_of_their_mean_size": null}, "r²SCAN against HSE06": {"on_each_member's_sign": {"agree": 2, "disagree": 0}, "on_each_pair's_order": {"agree": 0, "disagree": 0, "too_close_to_tell": 1}, "mean_difference": -0.033, "mean_absolute_difference_as_percent_of_the_mean_size": 4.1, "mean_absolute_difference_in_changes_between_members_as_percent_of_their_mean_size": null}, "PBEsol against HSE06": {"on_each_member's_sign": {"agree": 2, "disagree": 0}, "on_each_pair's_order": {"agree": 0, "disagree": 0, "too_close_to_tell": 1}, "mean_difference": -0.0865, "mean_absolute_difference_as_percent_of_the_mean_size": 10.8, "mean_absolute_difference_in_changes_between_members_as_percent_of_their_mean_size": null}}}]}